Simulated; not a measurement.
{"formula": "TaNb6Ni6", "space_group": "R-3m", "property": "Bader charges", "method": {"name": "r²SCAN, with Bader's analysis of the density", "program": "our DFT code", "known_error": "In our tests on over 100 crystals, our DFT code's and VASP's mean charges of an element differed by 0.01 e in the median, and by about 0.3 e at most, in perchlorates, where our DFT code's match a calculation with all the electrons."}, "notes": ["Sites are numbered by element in the order of the structure's list, and are given only where an element's atoms differ by 0.05 e or more.", "A Bader charge is not an oxidation state: in a salt it's usually smaller, and in an alloy it also counts how the atoms share the space.", "Our own script averages the atoms' charges, and gives any maximum of the density on a bond between two like atoms of a non-metal or metalloid to those atoms.", "Electrons between the atoms, as in an electride, count as an atom's unless the density has a maximum there.", "The values leave out spin–orbit coupling."], "caution": "The crystal's structure or ground state is in some doubt; see the notes after the results.", "structure": {"cell": {"a": 4.907, "c": 26.784}, "sites": [["Ta", "3a", 0, 0, 0], ["Nb", "6c", 0, 0, 0.1642], ["Nb", "6c", 0, 0, 0.3472], ["Nb", "6c", 0, 0, 0.4514], ["Ni", "18h", 0.1634, 0.8366, 0.7445]], "relaxed_in": "r²SCAN", "starting_structure": "a guess, made by putting other elements into another crystal's structure, and relaxing or resizing it with learned potentials"}, "values": {"mean_charges_e": {"Ta": 0.46, "Nb": 0.66, "Ni": -0.74}, "charges_of_unlike_sites_e": {"Nb1": 0.61, "Nb2": 0.7, "Nb3": 0.67}, "mean_basin_volumes_Å3": {"Ta": 15.2, "Nb": 15.3, "Ni": 13.2}}, "ground_state": {"method": "r²SCAN", "program": "our DFT code", "energy_above_hull_meV_per_atom": 0, "magnetic_order": "ferromagnetic", "kind_of_order_is_decided_in_this_method": false}, "notes_on_the_results": {"notes": ["The remaining notes are on the crystal's structure and ground state.", "The magnetic order is undecided, since the lowest states are too close to rank with confidence. DFT often gives a metal weak moments that the real one lacks, so this one's may not be real."]}, "run_times": {"this_property": ["Our DFT code, r²SCAN single point with Bader charges (13 atoms, 512 k-points, spin-polarised): 61 s on 16 vCPUs (AMD EPYC)."]}}